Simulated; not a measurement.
{"material": "P4/nmm SnO(001) on R-3m La₂GeI₂(0001)", "family": "junctions of semiconductors and insulators", "design": {"substrate": "La2GeI2", "film": "SnO", "fit": 1}, "method": "One abrupt interface between two stoichiometric slabs in vacuum, at 0 K, with the film strained to the substrate. Indices are on the axes of each space group's standard setting. Each crystal was relaxed beforehand in r²SCAN+rVV10 in VASP. The learned potential PET-MAD ranked its faces and endings, and with D3 chose the arrangement, and but for magnetic metals and some other magnets set the film's thinning and inner displacements and each slab's far face, which DFT holds as they are. r²SCAN+rVV10 in our DFT code (PAW, 480 eV, dipole correction) relaxed up to 6 Å on each side of the interface, and the same atoms of each slab alone, for up to three pairs of endings. The values are those of the pair with the highest work of separation less the cost of its two cuts, which is the potential's less what the bare slabs gain in DFT. Band edges are those of the unstrained bulk crystals in HSE06, plus any spin–orbit shift from r²SCAN in VASP, lined up by the atoms' potentials in each slab's middle, and followed to the interface along any field there.", "check_against_measurements": {"summary": "The valence offsets were compared with published measurements on 103 pairs, whatever face was measured, and the conduction offsets on 40, many of them derived from measured gaps. They were 0.91 and 0.93 eV off (root mean square). Half of the valence offsets were within 0.38 eV, but 19 missed by over 1 eV, and the worst by 3.9 eV. Sorted afterwards, those with a face that is said to be made neutral by a partly filled plane, or with a warning of a field, did no better than predicting no change, and those with a gap of over 6 eV were about 1.2 eV off. The work and the dipole are unchecked. About a fifth of the library was added after this comparison: most of its magnets, ordered alloys and semimetals, every crystal of over 24 atoms, and those with Pr, Nd or a noble gas.", "properties": {"valence offset": {"bar": "missed, with a mean error in a change of 0.92 eV, against a bar of 0.35 and 1.76 for predicting no change", "least_change_taken_as_resolved": "0.95 eV"}, "conduction offset": {"bar": "missed, with a mean error in a change of 0.70 eV, against a bar of 0.35 and 1.42 for predicting no change", "least_change_taken_as_resolved": "0.95 eV"}}}, "known_limit": "Our DFT code often warns that a k-mesh, which is shifted off Γ, lacks the crystal's symmetry. For 107 bulk crystals with that warning, the HSE06 gaps were within 0.1 eV of VASP's. Its effect on the slabs is untested.", "warnings": ["Nothing tests how far the two crystals would react in time, or whether this interface could be grown. Other faces, endings or oxygen contents can give very different values."], "caution": "Some of these results are doubtful; see the notes after them.", "substrate": {"formula": "La2GeI2", "space_group": "R-3m", "lattice_lengths_A": [4.477, 4.477, 32.445], "face": "(0001)", "cells_in_the_ending": 1, "outer_planes_before_relaxing": "I, La at 2.1 Å", "on_the_relaxed_bare_face": "each element's outermost atom lies at a depth of 0.0 Å for I, 2.1 Å for La and 3.8 Å for Ge", "hse06_gap_eV": 0.64, "r2scan_rvv10_gap_without_spin_orbit_coupling_eV": 0.61, "spin_orbit_coupling_included": true, "bare_ionisation_energy_eV": 5.1, "bare_electron_affinity_eV": 4.47}, "film": {"formula": "SnO", "space_group": "P4/nmm", "lattice_lengths_A": [3.797, 3.797, 4.771], "face": "(001)", "cells_in_the_ending": 1, "outer_planes_before_relaxing": "Sn, O₂ at 1.2 Å, Sn at 2.3 Å", "on_the_relaxed_bare_face": "each element's outermost atom lies at a depth of 0.0 Å for Sn and 1.1 Å for O", "note": "The lattice lengths are the unstrained crystal's, and the bare levels the strained film's.", "hse06_gap_eV": 0.24, "r2scan_rvv10_gap_without_spin_orbit_coupling_eV": -0.01, "spin_orbit_coupling_included": true, "bare_ionisation_energy_eV": 4.36, "bare_electron_affinity_eV": 4.12}, "fit": "6 cells of SnO(001) on 5 of La₂GeI₂(0001), with [010] along [10-10], in 86.8 Å² and 195 atoms; the film is strained by +2.1% and −1.8% in the plane and +0.5% along its normal", "values": {"valence_offset_eV": 0.44, "conduction_offset_eV": 0.05, "work_of_separation_J_per_m2": 0.21, "shortest_distance_across_A": 4.05, "interface_dipole_eV": -0.3, "alignment": "between types I and II, as the two conduction edges are nearly level"}, "standard_errors": {"valence_offset_eV": 0.2, "conduction_offset_eV": 0.2, "interface_dipole_eV": 0.2}, "definitions": {"valence_offset_eV": "The film's valence edge less the substrate's.", "conduction_offset_eV": "The film's conduction edge less the substrate's.", "work_of_separation_J_per_m2": "The energy to part the interface into two relaxed slabs, with the film still strained.", "shortest_distance_across_A": "The shortest distance between an atom of the substrate and one of the film.", "interface_dipole_eV": "How far joining raises the film's levels against the substrate's, from where a common vacuum level puts them.", "standard_errors": "Rough allowances for tied endings, a field in a slab, charge in r²SCAN's bands or a semimetal's gap on the k-mesh. They aren't statistical, and leave out the method's own error."}, "search": ["the learned potential PET-MAD, with D3's dispersion, relaxed 32 placings, and has a work of separation of 0.21 J/m² for this one", "La₂GeI₂ ends, before relaxing and in one cell of its face, in I, La at 2.1 Å", "SnO ends, before relaxing and in one cell of its face, in Sn, O₂ at 1.2 Å, Sn at 2.3 Å"], "other_endings": [], "bonding": "shortest distance across 4.05 Å (Sn–I, the film's atom first); contacts within 1.17 times their covalent radii and 0.7 Å of both atoms' shortest: none", "structure": {"cell_A": [[0.0, 7.755, 0.0], [-11.193, -3.877, 0.0], [0.0, 0.0, 69.12]], "symbols": "I La Ge La I I La Ge La I I La Ge La I I La Ge La I I La Ge La I I La Ge La I I La Ge La I I La Ge La I I La Ge La I I La Ge La I I La Ge La I I La Ge La I I La Ge La I I La Ge La I I La Ge La I Sn O O Sn Sn O O Sn Sn O O Sn Sn O O Sn Sn O O Sn Sn O O Sn Sn O O Sn Sn O O Sn Sn O O Sn Sn O O Sn Sn O O Sn Sn O O Sn Sn O O Sn Sn O O Sn Sn O O Sn Sn O O Sn Sn O O Sn Sn O O Sn Sn O O Sn Sn O O Sn Sn O O Sn Sn O O Sn Sn O O Sn Sn O O Sn Sn O O Sn Sn O O Sn Sn O O Sn Sn O O Sn Sn O O Sn Sn O O Sn", "substrate_atoms": 75, "positions_from_the_learned_potential_A": [[-6.72, 3.88, 7.4], [-6.72, 1.29, 9.47], [-8.96, 2.59, 11.14], [-6.72, 3.88, 12.83], [-6.72, 1.29, 14.89], [-8.95, 2.58, 18.23], [-8.95, 0.0, 20.3], [-6.72, 1.29, 21.97], [-8.95, 2.58, 23.65], [-8.95, 0.0, 25.71], [-6.72, 1.29, 29.05], [-8.95, 2.58, 31.11], [-8.95, -0.0, 32.79], [-6.71, 1.3, 34.46], [-8.93, 2.59, 36.54], [-2.24, 3.88, 7.4], [-2.24, 1.29, 9.47], [-4.48, 2.59, 11.14], [-2.24, 3.88, 12.83], [-2.24, 1.29, 14.89], [-4.48, 2.58, 18.23], [-4.48, 0.0, 20.3], [-2.24, 1.29, 21.97], [-4.48, 2.58, 23.65], [-4.48, 0.0, 25.71], [-2.24, 1.29, 29.05], [-4.48, 2.58, 31.11], [-4.48, -0.0, 32.79], [-2.24, 1.3, 34.46], [-4.46, 2.59, 36.59], [-4.48, 0.01, 7.4], [-4.48, 5.17, 9.47], [-6.72, -1.29, 11.14], [-4.48, -0.0, 12.83], [-4.48, 5.17, 14.89], [-6.72, -1.29, 18.23], [-6.72, 3.88, 20.3], [-4.48, 5.17, 21.97], [-6.72, -1.29, 23.65], [-6.72, 3.88, 25.71], [-4.48, 5.17, 29.05], [-6.72, -1.29, 31.11], [-6.72, 3.88, 32.79], [-4.48, 5.16, 34.46], [-6.74, -1.29, 36.51], [-8.96, 0.01, 7.4], [-8.96, -2.58, 9.47], [-0.0, 2.59, 11.14], [-8.95, -0.0, 12.83], [-8.95, -2.58, 14.89], [-0.0, 2.58, 18.23], [-11.19, -3.88, 20.3], [-8.95, -2.58, 21.97], [-0.0, 2.58, 23.65], [-11.19, -3.88, 25.71], [-8.95, -2.58, 29.05], [-11.19, -1.29, 31.11], [-0.01, -0.0, 32.79], [-8.96, -2.59, 34.46], [-0.03, 2.59, 36.56], [-0.0, 0.01, 7.4], [-0.0, 5.17, 9.47], [-2.24, 6.47, 11.14], [-0.0, 7.75, 12.83], [-11.19, 1.29, 14.89], [-2.24, 6.46, 18.23], [-2.24, 3.88, 20.3], [-11.19, 1.29, 21.97], [-2.24, 6.46, 23.65], [-2.24, 3.88, 25.71], [-0.0, 5.17, 29.05], [-2.24, 6.46, 31.11], [-2.24, 3.88, 32.78], [-11.18, 1.29, 34.46], [-2.23, 6.46, 36.49], [-0.59, 2.56, 61.72], [-0.59, 0.62, 60.6], [-2.46, 2.56, 60.53], [-2.45, 0.63, 59.41], [-0.58, 2.56, 56.8], [-0.58, 0.62, 55.68], [-2.45, 2.56, 55.62], [-2.45, 0.62, 54.5], [-0.58, 2.56, 52.0], [-0.58, 0.62, 50.89], [-2.45, 2.56, 50.82], [-2.45, 0.62, 49.7], [-0.58, 2.56, 47.21], [-0.58, 0.62, 46.09], [-2.45, 2.56, 46.03], [-2.45, 0.62, 44.91], [-0.58, 2.56, 42.3], [-0.59, 0.63, 41.19], [-2.45, 2.56, 41.14], [-2.45, 0.64, 39.98], [-0.59, 6.44, 61.72], [-0.59, 4.5, 60.6], [-2.46, 6.44, 60.53], [-2.45, 4.5, 59.41], [-0.58, 6.44, 56.8], [-0.58, 4.5, 55.68], [-2.45, 6.44, 55.62], [-2.45, 4.5, 54.5], [-0.58, 6.44, 52.0], [-0.58, 4.5, 50.89], [-2.45, 6.44, 50.82], [-2.45, 4.5, 49.7], [-0.58, 6.44, 47.21], [-0.58, 4.5, 46.09], [-2.45, 6.44, 46.03], [-2.45, 4.5, 44.91], [-0.59, 6.44, 42.27], [-0.58, 4.49, 41.18], [-2.45, 6.44, 41.08], [-2.45, 4.48, 39.97], [-4.32, 2.56, 61.72], [-4.32, 0.62, 60.6], [-6.19, 2.56, 60.53], [-6.18, 0.63, 59.41], [-4.31, 2.56, 56.8], [-4.31, 0.62, 55.68], [-6.18, 2.56, 55.62], [-6.18, 0.62, 54.5], [-4.31, 2.56, 52.0], [-4.31, 0.62, 50.89], [-6.18, 2.56, 50.82], [-6.18, 0.62, 49.7], [-4.31, 2.56, 47.21], [-4.31, 0.62, 46.09], [-6.18, 2.56, 46.03], [-6.18, 0.62, 44.91], [-4.32, 2.56, 42.3], [-4.32, 0.63, 41.18], [-6.19, 2.56, 41.14], [-6.19, 0.64, 39.99], [-4.32, -1.31, 61.72], [-4.32, 4.5, 60.6], [-6.19, -1.31, 60.53], [-6.18, 4.5, 59.41], [-4.31, -1.32, 56.8], [-4.31, 4.5, 55.68], [-6.18, -1.32, 55.62], [-6.18, 4.5, 54.5], [-4.31, -1.32, 52.0], [-4.31, 4.5, 50.89], [-6.18, -1.32, 50.82], [-6.18, 4.5, 49.7], [-4.31, -1.32, 47.21], [-4.31, 4.5, 46.09], [-6.18, -1.32, 46.03], [-6.18, 4.5, 44.91], [-4.31, -1.32, 42.26], [-4.32, 4.49, 41.18], [-6.18, -1.32, 41.1], [-6.19, 4.48, 39.99], [-8.05, 2.56, 61.72], [-8.05, 0.62, 60.6], [-9.92, 2.56, 60.53], [-9.91, 0.63, 59.41], [-8.04, 2.56, 56.8], [-8.04, 0.62, 55.68], [-9.91, 2.56, 55.62], [-9.91, 0.62, 54.5], [-8.04, 2.56, 52.0], [-8.04, 0.62, 50.89], [-9.91, 2.56, 50.82], [-9.91, 0.62, 49.7], [-8.04, 2.56, 47.21], [-8.04, 0.62, 46.09], [-9.91, 2.56, 46.03], [-9.91, 0.62, 44.91], [-8.05, 2.56, 42.31], [-8.05, 0.63, 41.21], [-9.91, 2.56, 41.12], [-9.9, 0.62, 39.99], [-8.05, -1.31, 61.72], [-8.05, 4.5, 60.6], [-9.92, -1.31, 60.53], [-9.91, -3.25, 59.41], [-8.04, -1.32, 56.8], [-8.04, 4.5, 55.68], [-9.91, -1.32, 55.62], [-9.91, -3.26, 54.5], [-8.04, -1.32, 52.0], [-8.04, 4.5, 50.89], [-9.91, -1.32, 50.82], [-9.91, -3.26, 49.7], [-8.04, -1.32, 47.21], [-8.04, 4.5, 46.09], [-9.91, -1.32, 46.03], [-9.91, -3.26, 44.91], [-8.03, -1.32, 42.3], [-8.05, 4.5, 41.21], [-9.91, -1.31, 41.13], [-9.91, -3.25, 40.0]], "relaxed_positions_A": [[-6.72, 3.88, 7.4], [-6.72, 1.29, 9.47], [-8.96, 2.59, 11.14], [-6.72, 3.88, 12.83], [-6.72, 1.29, 14.89], [-8.95, 2.58, 18.23], [-8.95, 0.0, 20.3], [-6.72, 1.29, 21.97], [-8.95, 2.58, 23.65], [-8.95, 0.0, 25.71], [-6.72, 1.29, 29.05], [-8.95, 2.58, 31.11], [-8.95, -0.0, 32.79], [-6.71, 1.29, 34.46], [-8.92, 2.58, 36.52], [-2.24, 3.88, 7.4], [-2.24, 1.29, 9.47], [-4.48, 2.59, 11.14], [-2.24, 3.88, 12.83], [-2.24, 1.29, 14.89], [-4.48, 2.58, 18.23], [-4.48, 0.0, 20.3], [-2.24, 1.29, 21.97], [-4.48, 2.58, 23.65], [-4.48, 0.0, 25.71], [-2.24, 1.29, 29.05], [-4.48, 2.58, 31.11], [-4.48, -0.0, 32.79], [-2.24, 1.29, 34.46], [-4.47, 2.59, 36.54], [-4.48, 0.01, 7.4], [-4.48, 5.17, 9.47], [-6.72, -1.29, 11.14], [-4.48, 0.0, 12.83], [-4.48, 5.17, 14.89], [-6.72, -1.29, 18.23], [-6.72, 3.88, 20.3], [-4.48, 5.17, 21.97], [-6.72, -1.29, 23.65], [-6.72, 3.88, 25.71], [-4.48, 5.17, 29.05], [-6.72, -1.29, 31.11], [-6.72, 3.88, 32.79], [-4.48, 5.16, 34.46], [-6.74, -1.29, 36.5], [-8.96, 0.01, 7.4], [-8.96, -2.58, 9.47], [-0.0, 2.59, 11.14], [-8.95, 0.0, 12.83], [-8.95, -2.58, 14.89], [0.0, 2.58, 18.23], [-11.19, -3.88, 20.3], [-8.95, -2.58, 21.97], [0.0, 2.58, 23.65], [-11.19, -3.88, 25.71], [-8.95, -2.58, 29.05], [-11.19, -1.29, 31.11], [-0.0, -0.0, 32.79], [-8.96, -2.59, 34.46], [-0.03, 2.59, 36.53], [-0.0, 0.01, 7.4], [-0.0, 5.17, 9.47], [-2.24, 6.47, 11.14], [0.0, 7.75, 12.83], [-11.19, 1.29, 14.89], [-2.24, 6.46, 18.23], [-2.24, 3.88, 20.3], [-11.19, 1.29, 21.97], [-2.24, 6.46, 23.65], [-2.24, 3.88, 25.71], [0.0, 5.17, 29.05], [-2.24, 6.46, 31.11], [-2.24, 3.88, 32.79], [-11.18, 1.29, 34.46], [-2.23, 6.46, 36.49], [-0.59, 2.57, 61.63], [-0.59, 0.63, 60.51], [-2.46, 2.57, 60.44], [-2.45, 0.63, 59.32], [-0.58, 2.56, 56.71], [-0.58, 0.63, 55.59], [-2.45, 2.56, 55.52], [-2.45, 0.63, 54.41], [-0.58, 2.56, 51.91], [-0.58, 0.63, 50.79], [-2.45, 2.56, 50.73], [-2.45, 0.63, 49.61], [-0.58, 2.56, 47.12], [-0.58, 0.63, 46.0], [-2.45, 2.56, 45.93], [-2.45, 0.63, 44.82], [-0.58, 2.57, 42.34], [-0.58, 0.63, 41.22], [-2.45, 2.56, 41.18], [-2.45, 0.65, 40.03], [-0.59, 6.44, 61.63], [-0.59, 4.51, 60.51], [-2.46, 6.45, 60.44], [-2.45, 4.51, 59.32], [-0.58, 6.44, 56.71], [-0.58, 4.5, 55.59], [-2.45, 6.44, 55.52], [-2.45, 4.5, 54.41], [-0.58, 6.44, 51.91], [-0.58, 4.5, 50.79], [-2.45, 6.44, 50.73], [-2.45, 4.5, 49.61], [-0.58, 6.44, 47.12], [-0.58, 4.5, 46.0], [-2.45, 6.44, 45.93], [-2.45, 4.5, 44.82], [-0.59, 6.44, 42.32], [-0.58, 4.5, 41.22], [-2.45, 6.44, 41.12], [-2.45, 4.48, 40.03], [-4.32, 2.57, 61.63], [-4.32, 0.63, 60.51], [-6.19, 2.57, 60.44], [-6.18, 0.63, 59.32], [-4.31, 2.56, 56.71], [-4.31, 0.63, 55.59], [-6.18, 2.56, 55.52], [-6.18, 0.63, 54.41], [-4.31, 2.56, 51.91], [-4.31, 0.63, 50.79], [-6.18, 2.56, 50.73], [-6.18, 0.63, 49.61], [-4.31, 2.56, 47.12], [-4.31, 0.63, 46.0], [-6.18, 2.56, 45.93], [-6.18, 0.63, 44.82], [-4.32, 2.56, 42.35], [-4.31, 0.63, 41.23], [-6.18, 2.56, 41.17], [-6.18, 0.64, 40.03], [-4.32, -1.31, 61.63], [-4.32, 4.51, 60.51], [-6.19, -1.31, 60.44], [-6.18, 4.51, 59.32], [-4.31, -1.31, 56.71], [-4.31, 4.5, 55.59], [-6.18, -1.31, 55.52], [-6.18, 4.5, 54.41], [-4.31, -1.31, 51.91], [-4.31, 4.5, 50.79], [-6.18, -1.31, 50.73], [-6.18, 4.5, 49.61], [-4.31, -1.31, 47.12], [-4.31, 4.5, 46.0], [-6.18, -1.31, 45.93], [-6.18, 4.5, 44.82], [-4.31, -1.32, 42.32], [-4.31, 4.49, 41.22], [-6.18, -1.32, 41.13], [-6.18, 4.48, 40.03], [-8.05, 2.57, 61.63], [-8.05, 0.63, 60.51], [-9.92, 2.57, 60.44], [-9.91, 0.63, 59.32], [-8.05, 2.56, 56.71], [-8.04, 0.63, 55.59], [-9.91, 2.56, 55.52], [-9.91, 0.63, 54.41], [-8.05, 2.56, 51.91], [-8.04, 0.63, 50.79], [-9.91, 2.56, 50.73], [-9.91, 0.63, 49.61], [-8.05, 2.56, 47.12], [-8.04, 0.63, 46.0], [-9.91, 2.56, 45.93], [-9.91, 0.63, 44.82], [-8.05, 2.56, 42.34], [-8.04, 0.63, 41.22], [-9.92, 2.56, 41.15], [-9.91, 0.62, 40.03], [-8.05, -1.31, 61.63], [-8.05, 4.51, 60.51], [-9.92, -1.31, 60.44], [-9.91, -3.25, 59.32], [-8.05, -1.31, 56.71], [-8.04, 4.5, 55.59], [-9.91, -1.31, 55.52], [-9.91, -3.25, 54.41], [-8.05, -1.31, 51.91], [-8.04, 4.5, 50.79], [-9.91, -1.31, 50.73], [-9.91, -3.25, 49.61], [-8.05, -1.31, 47.12], [-8.04, 4.5, 46.0], [-9.91, -1.31, 45.93], [-9.91, -3.25, 44.82], [-8.04, -1.31, 42.33], [-8.04, 4.5, 41.22], [-9.91, -1.31, 41.16], [-9.91, -3.25, 40.03]], "largest_force_eV_per_A": 0.014}, "notes_on_the_results": {"warnings": ["r²SCAN all but closes SnO's gap, so its edges are less sure.", "In r²SCAN's narrower gaps the two crystals' bands overlap, so charge that passes between them may make the offsets too small."]}, "run_times": ["structure search with the learned potential PET-MAD and D3 (195 atoms): 300 s on 16 vCPUs (AMD EPYC).", "r²SCAN+rVV10 potentials and edges of a bulk crystal in our DFT code, 2 runs (4 to 5 atoms): 5 to 7 s each on 16 vCPUs (AMD EPYC, Intel Xeon).", "HSE06 band edges of a bulk crystal in our DFT code, 2 runs (4 to 5 atoms): 8 to 9 s each on 16 vCPUs (AMD EPYC).", "r²SCAN+rVV10 relaxation of a slab in our DFT code, 3 runs (75 to 195 atoms): 42 to 450 s each on 16 vCPUs (AMD EPYC).", "r²SCAN+rVV10 single point of a slab in our DFT code (195 atoms): 399 s on 60 vCPUs (Intel Xeon).", "r²SCAN+rVV10 single point of a slab in our DFT code, 2 runs (75 to 120 atoms): 77 to 127 s each on 16 vCPUs (AMD EPYC, Intel Xeon)."]}